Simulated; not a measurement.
{"material": "amorphous Si₅₉Y₄₁ oxide", "family": "silicate, aluminate and oxynitride glasses", "design": {"Al": 0, "Mg": 0, "Sr": 0, "La": 0, "Y": 41, "Sc": 0, "Ta": 0, "Ti": 0, "nitrogen": 0}, "nominal_atomic_percent": {"Si": 21.11, "Y": 14.67, "O": 64.22}, "method": "One small cell of this glass, which a learned potential quenched from the melt. r²SCAN in the DFT code relaxed the atoms without spin, in a cell whose volume the potential had set, and HSE06 was run on the result. A gap lies between a cell's highest filled and lowest empty levels at Γ, so tail and defect states count. The formation energy is from the elements' crystals and O₂ and N₂ molecules, with no correction. The quench is many orders of magnitude faster than any real melt's, and the glass has no hydrogen or pores, so a deposited film may be denser or lighter. This composition may crystallise or unmix when it is really melted.", "check_against_measurements": "None of these values has been checked against measurements.", "atoms_in_the_cell": {"O": 52, "Si": 17, "Y": 12}, "shows_crystalline_order": false, "formation_energy_ev_per_atom": -3.286, "r2scan_gap_ev": 5.029, "hse06_gap_ev": 6.121, "relaxation": {"converged": true, "steps": 7, "energy_change_ev": -0.109, "largest_force_left_ev_per_angstrom": 0.042}, "structure_from_the_learned_potential": {"cubic_cell_side_angstrom": 10.396, "positions_angstrom": {"O": [[2.764, 0.372, 6.19], [4.311, 9.821, 4.284], [1.471, 0.948, 9.745], [6.432, 5.195, 7.155], [7.895, 7.274, 0.521], [7.359, 3.418, 0.767], [8.762, 9.715, 5.445], [2.308, 8.274, 5.133], [5.148, 4.93, 0.551], [5.748, 2.641, 8.666], [3.8, 7.802, 0.371], [8.711, 4.122, 6.625], [5.377, 9.738, 8.755], [0.072, 3.154, 8.757], [5.54, 8.859, 2.254], [1.86, 1.702, 2.144], [3.164, 3.45, 9.76], [4.506, 1.354, 0.374], [9.872, 7.846, 9.335], [1.802, 3.571, 6.384], [1.625, 10.324, 3.859], [0.244, 7.171, 6.89], [1.7, 8.853, 8.683], [4.154, 3.641, 5.009], [0.504, 9.78, 1.479], [8.168, 7.775, 3.191], [6.982, 5.568, 2.334], [7.3, 1.066, 2.094], [4.995, 7.224, 8.044], [7.466, 7.957, 8.484], [7.697, 1.336, 7.053], [0.518, 4.334, 3.599], [8.704, 5.5, 8.96], [1.512, 6.152, 8.841], [9.982, 0.143, 7.711], [9.564, 5.889, 1.897], [6.132, 9.135, 6.456], [8.094, 6.474, 5.463], [8.575, 1.404, 10.113], [6.814, 4.167, 4.813], [2.533, 5.66, 4.977], [1.014, 6.88, 3.346], [5.731, 1.681, 4.681], [3.65, 1.378, 8.285], [5.516, 3.369, 2.708], [1.621, 5.055, 1.276], [10.084, 1.633, 5.726], [5.108, 6.689, 5.414], [3.165, 9.763, 1.774], [3.576, 7.249, 2.99], [9.628, 2.446, 1.862], [3.805, 5.11, 7.18]], "Si": [[2.458, 7.008, 4.144], [0.606, 5.471, 2.483], [6.224, 4.358, 1.552], [5.594, 3.242, 4.361], [1.721, 0.083, 2.214], [8.147, 6.672, 2.01], [6.037, 8.512, 7.965], [7.566, 5.044, 5.963], [5.091, 6.08, 6.885], [8.426, 7.008, 9.405], [0.831, 7.553, 8.369], [4.343, 2.339, 9.461], [3.062, 4.44, 5.881], [2.842, 9.835, 4.913], [4.089, 8.32, 1.854], [8.205, 2.016, 1.194], [9.025, 0.582, 6.446]], "Y": [[1.409, 1.551, 7.513], [9.683, 7.868, 4.947], [5.466, 0.904, 6.884], [0.327, 2.291, 3.785], [3.355, 9.926, 9.665], [10.078, 10.102, 9.851], [0.178, 4.863, 7.472], [7.938, 3.122, 8.628], [5.25, 0.78, 2.479], [3.296, 5.671, 10.159], [1.124, 2.905, 0.319], [6.237, 8.215, 4.42]]}}, "structure_relaxed_by_dft": {"cubic_cell_side_angstrom": 10.396, "positions_angstrom": {"O": [[2.85, 0.301, 6.22], [4.356, 9.77, 4.264], [1.443, 0.938, 9.757], [6.431, 5.168, 7.121], [7.883, 7.267, 0.504], [7.319, 3.445, 0.757], [8.753, 9.705, 5.47], [2.426, 8.192, 5.2], [5.139, 4.977, 0.561], [5.719, 2.688, 8.67], [3.768, 7.817, 0.357], [8.723, 4.121, 6.62], [5.358, 9.752, 8.727], [0.093, 3.149, 8.749], [5.549, 8.87, 2.187], [1.791, 1.683, 2.209], [3.141, 3.473, 9.777], [4.503, 1.393, 0.38], [9.872, 7.852, 9.333], [1.841, 3.565, 6.396], [1.666, 10.222, 3.9], [0.24, 7.178, 6.887], [1.704, 8.863, 8.665], [4.252, 3.562, 5.123], [0.467, 9.799, 1.533], [8.173, 7.805, 3.166], [6.983, 5.597, 2.341], [7.34, 1.106, 2.094], [5.01, 7.231, 8.017], [7.471, 7.96, 8.464], [7.674, 1.337, 7.044], [0.417, 4.363, 3.668], [8.706, 5.499, 8.946], [1.5, 6.162, 8.859], [9.956, 0.15, 7.741], [9.565, 5.905, 1.893], [6.133, 9.133, 6.443], [8.071, 6.48, 5.45], [8.561, 1.447, 10.088], [6.887, 4.123, 4.782], [2.634, 5.562, 4.852], [1.017, 6.887, 3.408], [5.765, 1.636, 4.604], [3.631, 1.395, 8.304], [5.499, 3.402, 2.706], [1.619, 5.057, 1.357], [10.079, 1.609, 5.728], [5.14, 6.666, 5.382], [3.158, 9.798, 1.756], [3.568, 7.27, 2.951], [9.617, 2.531, 1.8], [3.794, 5.151, 7.163]], "Si": [[2.504, 6.976, 4.142], [0.582, 5.487, 2.538], [6.211, 4.396, 1.554], [5.645, 3.214, 4.343], [1.703, 0.058, 2.267], [8.149, 6.691, 2.001], [6.038, 8.52, 7.952], [7.581, 5.033, 5.946], [5.103, 6.084, 6.869], [8.429, 7.007, 9.39], [0.83, 7.563, 8.366], [4.324, 2.365, 9.462], [3.107, 4.409, 5.878], [2.895, 9.765, 4.939], [4.074, 8.353, 1.836], [8.194, 2.065, 1.158], [9.017, 0.578, 6.466]], "Y": [[1.398, 1.518, 7.505], [9.667, 7.869, 4.961], [5.411, 0.887, 6.874], [0.208, 2.308, 3.755], [3.339, 9.938, 9.673], [10.038, 10.1, 9.89], [0.193, 4.853, 7.482], [7.903, 3.133, 8.601], [5.284, 0.785, 2.444], [3.249, 5.678, 10.222], [1.119, 2.886, 0.326], [6.221, 8.221, 4.414]]}}, "run_times": ["a learned potential's quench at 7 K/ps in LAMMPS, 4 melts to a run, 4 runs (397 to 402 atoms): 2,798 to 2,908 s each on 4 vCPUs (Intel Xeon).", "a learned potential's quench of 6 small cells in LAMMPS (81 atoms): 306 s on 4 vCPUs (AMD EPYC).", "r²SCAN relaxation, 6 runs (81 atoms): 14 to 54 s each on 16 vCPUs (AMD EPYC, Intel Xeon).", "r²SCAN single point, 6 runs (81 atoms): 6 to 13 s each on 16 vCPUs (AMD EPYC, Intel Xeon).", "HSE06 single point, 6 runs (81 atoms): 14 to 21 s each on 16 vCPUs (AMD EPYC, Intel Xeon)."]}